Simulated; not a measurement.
{"material": "I4₁/amd YSi₂(103) on R-3m GeSb₂Te₄(0001)", "family": "metals on semiconductors and insulators", "design": {"substrate": "GeSb2Te4", "film": "YSi2", "fit": 1}, "method": "One abrupt interface between two stoichiometric slabs in vacuum, at 0 K, with the film strained to the substrate. Indices are on the axes of each space group's standard setting. Each crystal was relaxed beforehand in r²SCAN+rVV10 in VASP. The learned potential PET-MAD ranked its faces and endings, and with D3 chose the arrangement, and but for magnetic metals and some other magnets set the film's thinning and inner displacements and each slab's far face, which DFT holds as they are. r²SCAN+rVV10 in our DFT code (PAW, 480 eV, dipole correction) relaxed up to 6 Å on each side of the interface, and the same atoms of each slab alone, for up to three pairs of endings. The values are those of the pair with the highest work of separation less the cost of its two cuts, which is the potential's less what the bare slabs gain in DFT. Band edges are those of the unstrained bulk crystals in HSE06, plus any spin–orbit shift, lined up by the atoms' potentials in each slab's middle, and followed to the interface along any field there. The spin–orbit shifts of GeSb₂Te₄ are HSE06's own, on that build. They're how far the whole zone's edges move, against the mean potential, when the coupling is turned on.", "check_against_measurements": {"summary": "The barriers were compared with published measurements on 249 pairs, whatever face was measured and with a pair's two barriers related by its measured gap, and were 0.45 eV off for electrons and 0.53 for holes (root mean square), with the largest misses on wide gaps. Their differences between two substrates under one metal beat predicting none, though for electrons only narrowly without the gaps of over 5 eV, but those between two metals on one substrate didn't: they were 0.44 eV off against 0.38, though 70% of those measured at 0.2 eV or more had the right sign. The works were compared with those of 62 pairs, mostly from liquid drops on ceramics or glass and then raised by 28% (the median by which the solid metals' calculated surface energies exceed their liquids' measured surface tensions), and were 0.76 J/m² too high on average, most of all on nitrides, SiC and diamond, and their differences were worse than predicting none (1.04 against 0.54 J/m²). The dipole is unchecked. Where two metals' barriers were calculated to differ by 0.65 eV or more, the measured difference was typically a third of that, so a ranking of metals is the calculation's, and may not hold in real contacts. The 25 electron barriers that were calculated at 0.6 eV or less, with 1.5 eV or more for holes, were 0.5 eV too low on average. About a fifth of the library was added after this comparison: most of its magnets, ordered alloys and semimetals, every crystal of over 24 atoms, and those with Pr, Nd or a noble gas. Eleven electron barriers with those metals, seven of them Cr's, were then 0.77 eV off, or 0.43 without Cr on BN, which was 2.2 eV too low. Three more were stopped unfinished.", "properties": {"electron barrier": {"bar": "missed, with an error in a change of substrate of 0.63 eV, against a bar of 0.40 and 1.31 for predicting no change", "least_change_taken_as_resolved": "0.65 eV"}, "hole barrier": {"bar": "missed, with an error in a change of substrate of 0.80 eV, against a bar of 0.40 and 1.71 for predicting no change", "least_change_taken_as_resolved": "0.8 eV"}}, "failed": {"a barrier's change between two metals on one substrate": "an error of 0.44 eV, against a bar of 0.40 and 0.38 for predicting no change", "work of separation": "an error in a change of 1.04 J/m², against a bar of 0.45 and 0.54 for predicting no change"}}, "known_limit": "Against measurements of liquid metals on crystals with a gap, this method's works of separation did worse than predicting no change. They are those of ideal, clean faces, and can be many times the measured ones, above all on diamond, SiC and nitrides. Our DFT code often warns that a k-mesh, which is shifted off Γ, lacks the crystal's symmetry. For 107 bulk crystals with that warning, the HSE06 gaps were within 0.1 eV of VASP's. Its effect on the slabs is untested.", "warnings": ["GeSb₂Te₄ is a small ordered cell, which stands for a crystal whose mixed atoms are usually disordered. Its gap and band edges may differ from a random one's by a few tenths of an eV.", "Nothing tests how far the two crystals would react in time, or whether this interface could be grown. Other faces, endings or oxygen contents can give very different values."], "caution": "Some of these results are doubtful; see the notes after them.", "substrate": {"formula": "GeSb2Te4", "space_group": "R-3m", "lattice_lengths_A": [4.26, 4.26, 41.25], "face": "(0001)", "cells_in_the_ending": 1, "outer_planes_before_relaxing": "Te, Sb at 1.7 Å", "on_the_relaxed_bare_face": "each element's outermost atom lies at a depth of 0.0 Å for Te, 1.7 Å for Sb and 5.4 Å for Ge", "hse06_gap_eV": 0.12, "r2scan_rvv10_gap_without_spin_orbit_coupling_eV": 0.31, "spin_orbit_coupling_included": true, "bare_ionisation_energy_eV": 4.57, "bare_electron_affinity_eV": 4.44}, "film": {"formula": "YSi2", "space_group": "I4_1/amd", "lattice_lengths_A": [3.953, 3.953, 14.593], "face": "(103)", "cells_in_the_ending": 1, "outer_planes_before_relaxing": "Si, YSi at 0.8 Å, YSi at 1.6 Å, Si at 2.3 Å", "on_the_relaxed_bare_face": "each element's outermost atom lies at a depth of 0.0 Å for Si and 0.8 Å for Y", "note": "The lattice lengths are the unstrained crystal's, and the bare levels the strained film's.", "bare_work_function_eV": 4.29}, "fit": "3 cells of YSi₂(103) on 7 of GeSb₂Te₄(0001), with [3-3-1] along [41-50], in 110.0 Å² and 170 atoms; the film is strained by +3.8% and −5.0% in the plane and +1.4% along its normal", "values": {"electron_barrier_eV": -0.09, "hole_barrier_eV": 0.22, "work_of_separation_J_per_m2": 0.49, "shortest_distance_across_A": 3.03, "interface_dipole_eV": -0.06}, "standard_errors": {"electron_barrier_eV": 0.09, "hole_barrier_eV": 0.09, "interface_dipole_eV": 0.09}, "definitions": {"electron_barrier_eV": "The substrate's conduction edge less the Fermi level.", "hole_barrier_eV": "The Fermi level less the substrate's valence edge.", "work_of_separation_J_per_m2": "The energy to part the interface into two relaxed slabs, with the film still strained.", "shortest_distance_across_A": "The shortest distance between an atom of the substrate and one of the film.", "interface_dipole_eV": "How far joining raises the film's levels against the substrate's, from where a common vacuum level puts them.", "standard_errors": "Rough allowances for tied endings, a field in a slab, charge in r²SCAN's bands or a semimetal's gap on the k-mesh. They aren't statistical, and leave out the method's own error."}, "search": ["the learned potential PET-MAD, with D3's dispersion, relaxed 32 placings, and has a work of separation of 0.59 J/m² for this one", "GeSb₂Te₄ ends, before relaxing and in one cell of its face, in Te, Sb at 1.7 Å", "YSi₂ ends, before relaxing and in one cell of its face, in Si, YSi at 0.8 Å, YSi at 1.6 Å, Si at 2.3 Å"], "other_endings": [], "bonding": "shortest distance across 3.03 Å (Si–Te, the film's atom first); contacts within 1.17 times their covalent radii and 0.7 Å of both atoms' shortest: Y–Te 4.5 per nm² at 3.18–3.82 Å", "structure": {"cell_A": [[-2.13, 11.067, 0.0], [-8.52, -7.378, 0.0], [0.0, 0.0, 51.2]], "symbols": "Te Sb Te Ge Te Sb Te Te Sb Te Ge Te Sb Te Te Sb Te Ge Te Sb Te Te Sb Te Ge Te Sb Te Te Sb Te Ge Te Sb Te Te Sb Te Ge Te Sb Te Te Sb Te Ge Te Sb Te Te Sb Te Ge Te Sb Te Te Sb Te Ge Te Sb Te Te Sb Te Ge Te Sb Te Te Sb Te Ge Te Sb Te Te Sb Te Ge Te Sb Te Te Sb Te Ge Te Sb Te Te Sb Te Ge Te Sb Te Si Si Y Y Si Si Si Si Y Y Si Si Si Si Y Y Si Si Si Si Y Y Si Si Si Si Y Y Si Si Si Si Y Y Si Si Si Si Y Y Si Si Si Si Y Y Si Si Si Si Y Y Si Si Si Si Y Y Si Si Si Si Y Y Si Si Si Si Y Y Si Si", "substrate_atoms": 98, "positions_from_the_learned_potential_A": [[-6.39, -1.23, 6.51], [-4.25, -2.46, 8.21], [-6.39, -3.69, 10.22], [-6.39, -1.23, 11.88], [-4.26, -2.46, 13.57], [-4.26, -0.0, 15.58], [-6.39, -1.23, 17.28], [-4.26, -2.46, 20.23], [-6.39, -3.69, 21.93], [-6.39, -1.23, 23.94], [-4.26, -2.46, 25.63], [-4.25, 0.0, 27.38], [-6.45, -1.32, 29.35], [-4.35, -2.42, 31.08], [-8.52, 2.46, 6.51], [-6.38, 1.23, 8.21], [-8.52, 0.0, 10.22], [-8.52, 2.46, 11.88], [-6.39, 1.23, 13.57], [-6.39, 3.69, 15.58], [-8.52, 2.46, 17.28], [-6.39, 1.23, 20.23], [-8.52, 0.0, 21.93], [-8.52, 2.46, 23.94], [-6.39, 1.23, 25.63], [-6.32, 3.73, 27.34], [-8.45, 2.44, 29.26], [-6.44, 1.41, 31.23], [-4.26, 2.46, 6.51], [-2.12, 1.23, 8.21], [-4.26, 0.0, 10.22], [-4.26, 2.46, 11.88], [-2.13, 1.23, 13.57], [-2.13, 3.69, 15.58], [-4.26, 2.46, 17.28], [-2.13, 1.23, 20.23], [-4.26, 0.0, 21.93], [-4.26, 2.46, 23.94], [-2.13, 1.23, 25.63], [-2.16, 3.65, 27.29], [-4.28, 2.43, 29.38], [-2.14, 1.17, 31.12], [-6.39, 6.15, 6.51], [-4.25, 4.92, 8.21], [-6.39, 3.69, 10.22], [-6.39, 6.15, 11.88], [-4.26, 4.92, 13.57], [-4.26, 7.38, 15.58], [-6.39, 6.15, 17.28], [-4.26, 4.92, 20.23], [-6.39, 3.69, 21.93], [-6.39, 6.15, 23.94], [-4.26, 4.92, 25.63], [-4.22, 7.37, 27.31], [-6.38, 6.17, 29.26], [-4.22, 4.98, 30.99], [-8.52, -4.92, 6.51], [-8.51, 4.92, 8.21], [-8.52, -7.38, 10.22], [-8.52, -4.92, 11.88], [-8.52, 4.92, 13.57], [-6.39, -3.69, 15.58], [-8.52, -4.92, 17.28], [-8.52, 4.92, 20.23], [-10.65, 3.69, 21.93], [-8.52, -4.92, 23.94], [-8.52, 4.92, 25.63], [-6.42, -3.62, 27.39], [-8.6, -4.96, 29.26], [-8.53, 4.92, 30.92], [-2.13, 6.15, 6.51], [-8.51, -2.46, 8.21], [-2.13, 3.69, 10.22], [-2.13, 6.15, 11.88], [-8.52, -2.46, 13.57], [-8.52, -0.0, 15.58], [-2.13, 6.15, 17.28], [-8.52, -2.46, 20.23], [-2.13, 3.69, 21.93], [-2.13, 6.15, 23.94], [-8.52, -2.46, 25.63], [-8.52, 0.01, 27.26], [-2.07, 6.13, 29.23], [-8.53, -2.55, 31.05], [-2.13, -1.23, 6.51], [-2.12, 8.61, 8.21], [-4.26, 7.38, 10.22], [-2.13, -1.23, 11.88], [-2.13, 8.61, 13.57], [-0.0, -0.0, 15.58], [-2.13, -1.23, 17.28], [-2.13, 8.61, 20.23], [-4.26, 7.38, 21.93], [-2.13, -1.23, 23.94], [-2.13, 8.61, 25.63], [-0.05, -0.03, 27.3], [-2.22, -1.18, 29.31], [-2.0, 8.56, 30.93], [-7.08, -5.33, 44.69], [-6.48, 2.59, 44.08], [-1.4, 2.46, 43.87], [-9.37, 3.06, 43.22], [-7.15, 0.5, 43.34], [-7.34, -5.02, 42.41], [-8.86, -3.27, 41.66], [-8.3, 4.69, 40.88], [-6.11, 2.16, 40.91], [-0.53, 1.45, 40.09], [-8.97, 2.6, 40.13], [-9.14, -2.94, 39.39], [-7.78, 1.22, 38.61], [-7.95, -4.32, 37.85], [-7.88, 4.2, 37.88], [-2.3, 3.5, 37.08], [-8.63, -6.41, 37.05], [-8.06, 1.55, 36.31], [-9.55, 3.28, 35.56], [-1.22, 5.14, 34.7], [-7.56, -4.76, 34.79], [-6.96, 3.11, 33.95], [-1.92, 3.1, 33.85], [-9.85, 3.64, 33.31], [-1.4, -0.41, 44.69], [-9.32, 0.13, 44.08], [-4.24, 0.0, 43.87], [-3.69, 7.98, 43.22], [-1.47, 5.42, 43.34], [-1.67, -0.11, 42.41], [-3.18, 1.65, 41.66], [-2.62, 9.61, 40.88], [-8.95, -0.3, 40.91], [-3.37, -1.0, 40.09], [-3.29, 7.52, 40.13], [-3.46, 1.98, 39.39], [-2.1, 6.14, 38.61], [-2.27, 0.6, 37.84], [-2.2, 9.12, 37.87], [-5.14, 1.04, 37.09], [-2.96, -1.48, 37.04], [-2.37, 6.48, 36.31], [-3.87, 8.2, 35.56], [-4.04, 2.64, 34.69], [-1.86, 0.13, 34.68], [-9.81, 0.72, 33.96], [-4.78, 0.61, 33.84], [-4.17, 8.51, 33.32], [-4.24, -2.87, 44.69], [-3.64, 5.05, 44.08], [-7.08, -2.46, 43.87], [-6.53, 5.52, 43.22], [-4.31, 2.96, 43.34], [-4.51, -2.56, 42.41], [-6.02, -0.81, 41.66], [-5.46, 7.15, 40.88], [-3.27, 4.62, 40.91], [-6.21, -3.46, 40.09], [-6.13, 5.06, 40.13], [-6.3, -0.48, 39.39], [-4.94, 3.68, 38.61], [-5.11, -1.85, 37.84], [-5.03, 6.65, 37.86], [-7.98, -1.41, 37.11], [-5.79, -3.93, 37.05], [-5.22, 3.97, 36.3], [-6.73, 5.7, 35.58], [-6.89, 0.18, 34.76], [-4.7, -2.35, 34.65], [-4.16, 5.61, 34.03], [-7.62, -1.82, 33.85], [-7.04, 6.04, 33.33]], "relaxed_positions_A": [[-6.39, -1.23, 6.51], [-4.25, -2.46, 8.21], [-6.39, -3.69, 10.22], [-6.39, -1.23, 11.88], [-4.26, -2.46, 13.57], [-4.26, 0.0, 15.58], [-6.39, -1.23, 17.28], [-4.26, -2.46, 20.23], [-6.39, -3.69, 21.93], [-6.39, -1.23, 23.94], [-4.26, -2.46, 25.63], [-4.25, 0.0, 27.38], [-6.45, -1.33, 29.34], [-4.33, -2.44, 31.08], [-8.52, 2.46, 6.51], [-6.38, 1.23, 8.21], [-8.52, 0.0, 10.22], [-8.52, 2.46, 11.88], [-6.39, 1.23, 13.57], [-6.39, 3.69, 15.58], [-8.52, 2.46, 17.28], [-6.39, 1.23, 20.23], [-8.52, 0.0, 21.93], [-8.52, 2.46, 23.94], [-6.39, 1.23, 25.63], [-6.33, 3.72, 27.31], [-8.47, 2.44, 29.27], [-6.46, 1.37, 31.15], [-4.26, 2.46, 6.51], [-2.12, 1.23, 8.21], [-4.26, 0.0, 10.22], [-4.26, 2.46, 11.88], [-2.13, 1.23, 13.57], [-2.13, 3.69, 15.58], [-4.26, 2.46, 17.28], [-2.13, 1.23, 20.23], [-4.26, 0.0, 21.93], [-4.26, 2.46, 23.94], [-2.13, 1.23, 25.63], [-2.14, 3.66, 27.3], [-4.29, 2.43, 29.42], [-2.13, 1.19, 31.12], [-6.39, 6.15, 6.51], [-4.25, 4.92, 8.21], [-6.39, 3.69, 10.22], [-6.39, 6.15, 11.88], [-4.26, 4.92, 13.57], [-4.26, 7.38, 15.58], [-6.39, 6.15, 17.28], [-4.26, 4.92, 20.23], [-6.39, 3.69, 21.93], [-6.39, 6.15, 23.94], [-4.26, 4.92, 25.63], [-4.23, 7.39, 27.27], [-6.41, 6.17, 29.28], [-4.23, 5.0, 31.0], [-8.52, -4.92, 6.51], [-8.51, 4.92, 8.21], [-8.52, -7.38, 10.22], [-8.52, -4.92, 11.88], [-8.52, 4.92, 13.57], [-6.39, -3.69, 15.58], [-8.52, -4.92, 17.28], [-8.52, 4.92, 20.23], [-10.65, 3.69, 21.93], [-8.52, -4.92, 23.94], [-8.52, 4.92, 25.63], [-6.41, -3.65, 27.36], [-8.59, -4.98, 29.27], [-8.49, 4.9, 31.01], [-2.13, 6.15, 6.51], [-8.51, -2.46, 8.21], [-2.13, 3.69, 10.22], [-2.13, 6.15, 11.88], [-8.52, -2.46, 13.57], [-8.52, 0.0, 15.58], [-2.13, 6.15, 17.28], [-8.52, -2.46, 20.23], [-2.13, 3.69, 21.93], [-2.13, 6.15, 23.94], [-8.52, -2.46, 25.63], [-8.52, 0.0, 27.26], [-2.09, 6.15, 29.25], [-8.55, -2.53, 31.02], [-2.13, -1.23, 6.51], [-2.12, 8.61, 8.21], [-4.26, 7.38, 10.22], [-2.13, -1.23, 11.88], [-2.13, 8.61, 13.57], [0.0, 0.0, 15.58], [-2.13, -1.23, 17.28], [-2.13, 8.61, 20.23], [-4.26, 7.38, 21.93], [-2.13, -1.23, 23.94], [-2.13, 8.61, 25.63], [-0.04, -0.01, 27.26], [-2.22, -1.18, 29.31], [-2.0, 8.58, 30.98], [-7.1, -5.32, 44.72], [-6.5, 2.6, 44.12], [-1.42, 2.47, 43.91], [-9.39, 3.07, 43.26], [-7.18, 0.51, 43.37], [-7.37, -5.02, 42.45], [-8.88, -3.26, 41.7], [-8.32, 4.7, 40.92], [-6.13, 2.17, 40.95], [-0.55, 1.46, 40.13], [-8.99, 2.61, 40.17], [-9.17, -2.93, 39.42], [-7.81, 1.23, 38.64], [-7.97, -4.31, 37.86], [-7.88, 4.18, 37.93], [-2.32, 3.51, 37.11], [-8.63, -6.43, 37.1], [-8.04, 1.52, 36.32], [-9.54, 3.26, 35.61], [-1.24, 5.14, 34.68], [-7.55, -4.8, 34.84], [-6.99, 3.14, 34.06], [-1.9, 3.06, 33.91], [-9.89, 3.6, 33.36], [-1.42, -0.4, 44.72], [-9.34, 0.14, 44.12], [-4.26, 0.01, 43.91], [-3.71, 7.98, 43.26], [-1.5, 5.43, 43.37], [-1.69, -0.1, 42.45], [-3.2, 1.66, 41.7], [-2.64, 9.62, 40.92], [-8.97, -0.29, 40.95], [-3.39, -1.0, 40.13], [-3.31, 7.52, 40.17], [-3.49, 1.99, 39.42], [-2.13, 6.15, 38.64], [-2.3, 0.62, 37.85], [-2.19, 9.1, 37.92], [-5.15, 1.04, 37.12], [-2.96, -1.5, 37.1], [-2.36, 6.44, 36.33], [-3.88, 8.17, 35.62], [-4.06, 2.65, 34.63], [-1.87, 0.11, 34.77], [-9.85, 0.73, 34.09], [-4.76, 0.56, 33.91], [-4.19, 8.49, 33.37], [-4.26, -2.86, 44.72], [-3.66, 5.06, 44.12], [-7.1, -2.45, 43.91], [-6.55, 5.52, 43.26], [-4.34, 2.97, 43.37], [-4.53, -2.56, 42.45], [-6.04, -0.8, 41.7], [-5.48, 7.16, 40.92], [-3.29, 4.62, 40.95], [-6.23, -3.45, 40.13], [-6.15, 5.06, 40.17], [-6.33, -0.47, 39.42], [-4.97, 3.69, 38.64], [-5.14, -1.84, 37.86], [-5.03, 6.64, 37.93], [-8.0, -1.4, 37.13], [-5.79, -3.96, 37.1], [-5.2, 3.94, 36.31], [-6.71, 5.68, 35.64], [-6.91, 0.2, 34.69], [-4.72, -2.36, 34.76], [-4.17, 5.61, 34.12], [-7.6, -1.87, 33.93], [-7.01, 6.05, 33.4]], "largest_force_eV_per_A": 0.023}, "notes_on_the_results": {"warnings": ["Spin–orbit coupling may close or invert GeSb₂Te₄'s gap, so its edges may be out by a few tenths of an eV.", "A negative barrier's size isn't reliable, since the edges were corrected after the charge had settled, and the k-mesh misses the band's extremum. It means that there is little or no barrier, and that the other is about the gap.", "The comparison with measurements had no search of the whole zone, and took every spin–orbit shift from r²SCAN, so it doesn't test how the edges of GeSb₂Te₄ are found here."]}, "run_times": ["structure search with the learned potential PET-MAD and D3 (170 atoms): 193 s on 16 vCPUs (AMD EPYC).", "r²SCAN+rVV10 potentials and edges of a bulk crystal in our DFT code (7 atoms): 18 s on 16 vCPUs (Intel Xeon).", "HSE06 band edges of a bulk crystal in our DFT code (7 atoms): 31 s on 16 vCPUs (AMD EPYC).", "r²SCAN+rVV10 relaxation of a slab in our DFT code, 3 runs (72 to 170 atoms): 43 to 893 s each on 16 vCPUs (AMD EPYC, Intel Xeon).", "r²SCAN+rVV10 single point of a slab in our DFT code (170 atoms): 344 s on 60 vCPUs (Intel Xeon).", "r²SCAN+rVV10 single point of a slab in our DFT code, 2 runs (72 to 98 atoms): 51 to 121 s each on 16 vCPUs (AMD EPYC, Intel Xeon).", "HSE06 band edges of GeSb₂Te₄, at listed points and over the zone, in our DFT code (7 atoms): 35 s on 16 vCPUs (Intel Xeon).", "HSE06 band edges of GeSb₂Te₄ over the zone, without and with spin–orbit coupling, each started from r²SCAN, in our DFT code (7 atoms): 131 s on 16 vCPUs (Intel Xeon)."]}